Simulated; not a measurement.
{"material": "amorphous Si₈₂Mg₁₈ oxynitride with 38% N", "family": "silicate, aluminate and oxynitride glasses", "design": {"Al": 0, "Mg": 18, "Sr": 0, "La": 0, "Y": 0, "Sc": 0, "Ta": 0, "Ti": 0, "nitrogen": 38}, "nominal_atomic_percent": {"Si": 32.42, "Mg": 7.12, "O": 37.49, "N": 22.98}, "method": "One small cell of this glass, which a learned potential quenched from the melt. r²SCAN in the DFT code relaxed the atoms without spin, in a cell whose volume the potential had set, and HSE06 was run on the result. A gap lies between a cell's highest filled and lowest empty levels at Γ, so tail and defect states count. The formation energy is from the elements' crystals and O₂ and N₂ molecules, with no correction. The quench is many orders of magnitude faster than any real melt's, and the glass has no hydrogen or pores, so a deposited film may be denser or lighter. This composition may crystallise, unmix or lose nitrogen when it is really melted.", "check_against_measurements": "None of these values has been checked against measurements.", "atoms_in_the_cell": {"Mg": 6, "N": 18, "O": 29, "Si": 25}, "shows_crystalline_order": false, "formation_energy_ev_per_atom": -2.12, "r2scan_gap_ev": 3.51, "hse06_gap_ev": 4.442, "relaxation": {"converged": true, "steps": 5, "energy_change_ev": -0.082, "largest_force_left_ev_per_angstrom": 0.042}, "structure_from_the_learned_potential": {"cubic_cell_side_angstrom": 9.91, "positions_angstrom": {"Mg": [[5.786, 6.615, 5.827], [7.48, 1.071, 4.692], [6.689, 9.364, 8.098], [8.542, 6.806, 5.176], [5.851, 3.391, 4.914], [0.658, 4.433, 5.773]], "N": [[3.557, 7.41, 9.76], [1.931, 7.607, 4.18], [1.04, 6.101, 1.807], [6.745, 6.629, 3.943], [2.023, 8.726, 1.667], [4.492, 9.524, 7.385], [6.09, 4.025, 2.969], [2.2, 8.06, 7.147], [9.205, 0.868, 3.396], [0.453, 0.889, 9.759], [7.057, 9.303, 2.747], [9.618, 6.516, 6.953], [4.523, 8.106, 2.602], [3.216, 9.587, 4.698], [0.064, 2.389, 7.354], [2.138, 5.272, 6.902], [5.793, 8.923, 0.173], [9.503, 3.842, 0.018]], "O": [[2.962, 0.362, 9.608], [5.931, 6.361, 1.355], [7.822, 2.902, 5.462], [8.338, 5.338, 1.984], [8.637, 8.562, 8.69], [1.104, 6.855, 9.204], [5.67, 8.651, 5.06], [7.658, 0.823, 6.948], [7.889, 5.885, 9.043], [7.704, 0.698, 0.164], [2.536, 1.411, 7.045], [5.804, 1.542, 1.685], [4.49, 2.135, 8.633], [7.198, 7.434, 6.928], [0.297, 3.463, 2.616], [5.452, 1.349, 5.172], [9.268, 8.855, 1.269], [9.325, 7.923, 3.606], [4.847, 4.741, 5.952], [4.478, 6.773, 7.275], [2.071, 3.04, 9.376], [6.708, 3.75, 0.388], [4.187, 3.435, 1.023], [4.123, 4.623, 8.584], [1.76, 1.363, 2.225], [0.749, 9.832, 5.839], [0.043, 5.606, 4.346], [7.626, 3.446, 7.991], [1.09, 2.373, 4.843]], "Si": [[3.683, 3.338, 9.419], [2.985, 8.587, 3.186], [8.389, 7.027, 7.978], [1.958, 8.718, 5.556], [8.207, 2.353, 6.959], [1.276, 6.61, 7.552], [9.795, 4.677, 1.589], [1.938, 7.216, 0.66], [0.515, 2.572, 9.12], [3.688, 7.991, 8.044], [0.563, 1.971, 3.229], [8.804, 9.269, 2.784], [6.778, 5.54, 2.572], [4.967, 7.652, 0.912], [0.668, 6.756, 3.402], [4.67, 9.896, 5.556], [3.597, 0.88, 8.19], [1.807, 0.375, 0.891], [7.907, 4.27, 9.357], [9.043, 9.706, 9.822], [5.725, 3.181, 1.564], [6.489, 0.147, 1.193], [1.102, 1.469, 6.267], [6.02, 8.122, 3.495], [3.8, 5.213, 7.111]]}}, "structure_relaxed_by_dft": {"cubic_cell_side_angstrom": 9.91, "positions_angstrom": {"Mg": [[5.78, 6.608, 5.827], [7.487, 1.071, 4.651], [6.674, 9.384, 8.107], [8.543, 6.793, 5.175], [5.818, 3.382, 4.912], [0.674, 4.426, 5.792]], "N": [[3.558, 7.395, 9.771], [1.923, 7.608, 4.19], [1.054, 6.095, 1.818], [6.744, 6.614, 3.939], [2.023, 8.732, 1.658], [4.489, 9.529, 7.39], [6.081, 4.022, 2.963], [2.193, 8.055, 7.158], [9.242, 0.847, 3.39], [0.455, 0.889, 9.771], [7.067, 9.311, 2.763], [9.604, 6.526, 6.965], [4.527, 8.114, 2.604], [3.22, 9.577, 4.707], [0.055, 2.398, 7.336], [2.139, 5.283, 6.921], [5.816, 8.922, 0.186], [9.507, 3.853, 0.006]], "O": [[2.978, 0.391, 9.613], [5.936, 6.368, 1.354], [7.825, 2.892, 5.449], [8.344, 5.33, 1.982], [8.611, 8.58, 8.703], [1.076, 6.887, 9.216], [5.664, 8.645, 5.061], [7.635, 0.841, 6.979], [7.863, 5.894, 9.035], [7.719, 0.715, 0.198], [2.523, 1.41, 7.041], [5.801, 1.544, 1.691], [4.489, 2.152, 8.582], [7.185, 7.45, 6.94], [0.282, 3.433, 2.601], [5.457, 1.34, 5.165], [9.264, 8.827, 1.266], [9.321, 7.897, 3.606], [4.845, 4.743, 5.965], [4.479, 6.789, 7.275], [2.082, 3.031, 9.331], [6.713, 3.739, 0.376], [4.184, 3.421, 1.008], [4.127, 4.651, 8.599], [1.81, 1.376, 2.215], [0.746, 9.825, 5.838], [0.052, 5.591, 4.36], [7.625, 3.471, 7.967], [1.11, 2.357, 4.838]], "Si": [[3.694, 3.343, 9.395], [2.986, 8.586, 3.2], [8.375, 7.048, 7.988], [1.962, 8.712, 5.565], [8.192, 2.359, 6.948], [1.263, 6.607, 7.561], [9.792, 4.661, 1.589], [1.925, 7.207, 0.664], [0.524, 2.571, 9.111], [3.675, 7.993, 8.047], [0.593, 1.952, 3.218], [8.825, 9.249, 2.783], [6.767, 5.531, 2.561], [4.97, 7.655, 0.912], [0.671, 6.737, 3.415], [4.674, 9.895, 5.55], [3.584, 0.889, 8.185], [1.822, 0.378, 0.892], [7.902, 4.283, 9.343], [9.038, 9.705, 9.843], [5.724, 3.181, 1.557], [6.495, 0.159, 1.201], [1.092, 1.456, 6.261], [6.03, 8.118, 3.505], [3.804, 5.228, 7.119]]}}, "run_times": ["a learned potential's quench at 7 K/ps in LAMMPS, 4 melts to a run, 4 runs (399 to 402 atoms): 4,402 to 4,621 s each on 4 vCPUs (AMD EPYC).", "a learned potential's quench of 6 small cells in LAMMPS (78 atoms): 342 s on 4 vCPUs (AMD EPYC).", "r²SCAN relaxation, 6 runs (78 to 79 atoms): 23 to 65 s each on 16 vCPUs (AMD EPYC, Intel Xeon).", "r²SCAN single point, 6 runs (78 to 79 atoms): 5 to 9 s each on 16 vCPUs (AMD EPYC).", "HSE06 single point, 6 runs (78 to 79 atoms): 12 to 45 s each on 16 vCPUs (AMD EPYC, Intel Xeon)."]}